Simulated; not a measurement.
{"material": "Cmcm Ta₃N₅(110) on F-43m ZnS(100)", "family": "junctions of semiconductors and insulators", "design": {"substrate": "ZnS", "film": "Ta3N5", "fit": 1}, "method": "One abrupt interface between two stoichiometric slabs in vacuum, at 0 K, with the film strained to the substrate. Indices are on the axes of each space group's standard setting. Each crystal was relaxed beforehand in r²SCAN+rVV10 in VASP. The learned potential PET-MAD ranked its faces and endings, and with D3 chose the arrangement, and but for magnetic metals and some other magnets set the film's thinning and inner displacements and each slab's far face, which DFT holds as they are. r²SCAN+rVV10 in our DFT code (PAW, 480 eV, dipole correction) relaxed up to 6 Å on each side of the interface, and the same atoms of each slab alone, for up to three pairs of endings. The values are those of the pair with the highest work of separation less the cost of its two cuts, which is the potential's less what the bare slabs gain in DFT. Band edges are those of the unstrained bulk crystals in HSE06, plus any spin–orbit shift from r²SCAN in VASP, lined up by the atoms' potentials in each slab's middle, and followed to the interface along any field there.", "check_against_measurements": {"summary": "The valence offsets were compared with published measurements on 103 pairs, whatever face was measured, and the conduction offsets on 40, many of them derived from measured gaps. They were 0.91 and 0.93 eV off (root mean square). Half of the valence offsets were within 0.38 eV, but 19 missed by over 1 eV, and the worst by 3.9 eV. Sorted afterwards, those with a face that is said to be made neutral by a partly filled plane, or with a warning of a field, did no better than predicting no change, and those with a gap of over 6 eV were about 1.2 eV off. The work and the dipole are unchecked. About a fifth of the library was added after this comparison: most of its magnets, ordered alloys and semimetals, every crystal of over 24 atoms, and those with Pr, Nd or a noble gas.", "properties": {"valence offset": {"bar": "missed, with a mean error in a change of 0.92 eV, against a bar of 0.35 and 1.76 for predicting no change", "least_change_taken_as_resolved": "0.95 eV"}, "conduction offset": {"bar": "missed, with a mean error in a change of 0.70 eV, against a bar of 0.35 and 1.42 for predicting no change", "least_change_taken_as_resolved": "0.95 eV"}}}, "known_limit": "Our DFT code often warns that a k-mesh, which is shifted off Γ, lacks the crystal's symmetry. For 107 bulk crystals with that warning, the HSE06 gaps were within 0.1 eV of VASP's. Its effect on the slabs is untested.", "warnings": ["Nothing tests how far the two crystals would react in time, or whether this interface could be grown. Other faces, endings or oxygen contents can give very different values."], "caution": "Some of these results are doubtful; see the notes after them.", "substrate": {"formula": "ZnS", "space_group": "F-43m", "lattice_lengths_A": [5.37, 5.37, 5.37], "face": "(100)", "cells_in_the_ending": 2, "outer_planes_before_relaxing": "Zn, S₂ at 1.3 Å, Zn₂ at 2.7 Å", "on_the_relaxed_bare_face": "each element's outermost atom lies at a depth of 0.0 Å for Zn and 0.2 Å for S", "hse06_gap_eV": 3.4, "r2scan_rvv10_gap_without_spin_orbit_coupling_eV": 2.7, "spin_orbit_coupling_included": true, "bare_ionisation_energy_eV": 6.3, "bare_electron_affinity_eV": 2.89}, "film": {"formula": "Ta3N5", "space_group": "Cmcm", "lattice_lengths_A": [3.874, 10.24, 10.272], "face": "(110)", "cells_in_the_ending": 1, "outer_planes_before_relaxing": "N₃, Ta₃ at 0.6 Å, N₂ at 0.9 Å, N₂ at 1.3 Å", "on_the_relaxed_bare_face": "each element's outermost atom lies at a depth of 0.0 Å for N and 0.5 Å for Ta", "note": "The lattice lengths are the unstrained crystal's, and the bare levels the strained film's.", "hse06_gap_eV": 2.24, "r2scan_rvv10_gap_without_spin_orbit_coupling_eV": 1.58, "spin_orbit_coupling_included": true, "bare_ionisation_energy_eV": 6.15, "bare_electron_affinity_eV": 3.92}, "fit": "1 cell of Ta₃N₅(110) on 4 of ZnS(100), with [1-10] along [001], in 57.7 Å² and 168 atoms; the film is strained by +4.6% and −1.9% in the plane and −0.7% along its normal", "values": {"valence_offset_eV": -0.49, "conduction_offset_eV": -1.66, "work_of_separation_J_per_m2": 1.08, "shortest_distance_across_A": 2.0, "interface_dipole_eV": -0.63, "alignment": "staggered (type II), with the lower conduction edge in Ta₃N₅ and the higher valence edge in ZnS"}, "standard_errors": {}, "definitions": {"valence_offset_eV": "The film's valence edge less the substrate's.", "conduction_offset_eV": "The film's conduction edge less the substrate's.", "work_of_separation_J_per_m2": "The energy to part the interface into two relaxed slabs, with the film still strained.", "shortest_distance_across_A": "The shortest distance between an atom of the substrate and one of the film.", "interface_dipole_eV": "How far joining raises the film's levels against the substrate's, from where a common vacuum level puts them."}, "search": ["the learned potential PET-MAD, with D3's dispersion, relaxed 32 placings of 2 pairs of endings, and has a work of separation of 1.17 J/m² for this one", "ZnS(100) is made neutral by a partly filled outer plane, and ends, before relaxing and in 2 cells of its face, in Zn, S₂ at 1.3 Å, Zn₂ at 2.7 Å", "Ta₃N₅ ends, before relaxing and in one cell of its face, in N₃, Ta₃ at 0.6 Å, N₂ at 0.9 Å, N₂ at 1.3 Å"], "other_endings": ["in the same DFT with ZnS ending in S, Zn₂ at 1.3 Å, S₂ at 2.7 Å, which ranks 0.49 J/m² behind: valence offset +0.57 eV, conduction offset −0.60 eV, dipole −1.36 eV and work of separation 0.88 J/m², with a bare ionisation energy of 8.08 eV for ZnS and N–Zn nearest across (its joined cell's furthest atom, of Zn, moved 2.13 Å; less sure, for a rearranged joined cell)"], "bonding": "shortest distance across 2.00 Å (N–Zn, the film's atom first); contacts within 1.17 times their covalent radii and 0.7 Å of both atoms' shortest: N–Zn 3.5 per nm² at 2.00–2.04 Å, Ta–S 5.2 per nm² at 2.69–3.04 Å", "structure": {"cell_A": [[3.798, 3.798, 0.0], [-7.595, 7.595, 0.0], [0.0, 0.0, 56.0]], "symbols": "Zn S S Zn Zn S S Zn Zn S S Zn Zn S S Zn Zn S S Zn Zn S S Zn Zn S S Zn Zn S S Zn Zn S S Zn Zn S S Zn Zn S S Zn Zn S S Zn Zn S S Zn Zn S S Zn N N N Ta Ta Ta N N N N Ta Ta Ta N N N N N N Ta Ta Ta N N N N Ta Ta Ta N N N N N N Ta Ta Ta N N N N Ta Ta Ta N N N N N N Ta Ta Ta N N N N Ta Ta Ta N N N N N N Ta Ta Ta N N N N Ta Ta Ta N N N N N N Ta Ta Ta N N N N Ta Ta Ta N N N N N N Ta Ta Ta N N N N Ta Ta Ta N N N", "substrate_atoms": 56, "positions_from_the_learned_potential_A": [[1.89, 1.9, 6.89], [-0.21, 1.9, 7.09], [0.2, 5.7, 7.09], [3.8, 3.8, 8.48], [-0.0, 3.8, 8.48], [1.9, 3.78, 9.83], [-1.9, 3.82, 9.83], [1.9, 1.9, 11.19], [-1.9, 1.9, 11.17], [-0.0, 1.9, 12.51], [0.0, 5.7, 12.51], [-3.8, 3.8, 13.85], [0.0, 3.8, 13.85], [1.9, 3.8, 15.2], [-1.9, 3.8, 15.2], [1.9, 1.9, 16.54], [-1.9, 1.9, 16.54], [0.0, 1.9, 17.88], [0.0, 5.7, 17.88], [-0.03, 7.6, 19.25], [-0.02, 3.79, 19.21], [1.91, 3.8, 20.46], [-1.91, 3.79, 20.55], [-1.81, 5.63, 21.94], [1.92, 5.63, 21.85], [-0.01, 1.84, 23.14], [0.09, 5.7, 23.29], [-0.63, 3.74, 24.17], [-1.9, 5.7, 6.89], [-4.01, 5.7, 7.09], [-3.59, 9.5, 7.09], [-0.0, 7.6, 8.48], [-3.8, 7.6, 8.48], [-1.9, 7.58, 9.83], [-5.7, 7.61, 9.83], [-1.9, 5.7, 11.19], [-5.7, 5.7, 11.17], [-3.8, 5.7, 12.51], [-3.8, 9.49, 12.51], [-7.6, 7.6, 13.85], [-3.8, 7.6, 13.85], [-1.9, 7.6, 15.2], [-5.7, 7.6, 15.2], [-1.9, 5.7, 16.54], [-5.7, 5.7, 16.54], [-3.8, 5.7, 17.88], [-3.8, 9.49, 17.88], [-7.53, 7.6, 19.23], [-3.79, 7.59, 19.25], [-1.92, 7.58, 20.64], [-5.66, 7.61, 20.62], [1.86, 2.02, 21.9], [-1.93, 9.51, 21.96], [-3.77, 5.48, 23.26], [-3.84, 9.66, 23.31], [-3.9, 7.57, 24.13], [-4.44, 9.56, 49.11], [0.51, 4.61, 49.11], [-1.49, 7.56, 48.81], [2.41, 3.87, 48.58], [0.36, 6.58, 48.44], [-2.47, 9.41, 48.44], [-6.95, 7.78, 48.26], [-1.27, 2.1, 48.25], [-4.51, 6.58, 47.95], [-2.47, 4.54, 47.95], [-0.62, 3.74, 47.64], [-5.31, 8.43, 47.64], [-2.58, 6.47, 47.4], [1.58, 3.03, 47.11], [-3.07, 8.65, 46.87], [-0.41, 5.98, 46.87], [-5.52, 8.48, 45.55], [-0.57, 3.54, 45.54], [-2.59, 6.47, 45.3], [1.48, 2.93, 45.09], [-0.45, 5.67, 44.88], [-3.37, 8.59, 44.88], [-4.13, 10.5, 44.53], [1.45, 4.92, 44.53], [-5.5, 5.57, 44.26], [-3.48, 3.54, 44.25], [-1.57, 2.78, 43.94], [-6.27, 7.49, 43.94], [-3.52, 5.54, 43.73], [0.54, 2.0, 43.59], [-4.1, 7.6, 43.33], [-1.46, 4.96, 43.33], [-6.47, 7.53, 41.93], [-1.52, 2.58, 41.93], [-3.52, 5.53, 41.68], [0.54, 1.99, 41.54], [-1.42, 4.75, 41.32], [-4.31, 7.63, 41.32], [-5.07, 9.56, 41.0], [0.5, 3.99, 41.01], [-2.65, 8.42, 40.66], [-0.63, 6.39, 40.65], [1.28, 5.63, 40.34], [-3.42, 10.34, 40.34], [-4.47, 4.59, 40.13], [-0.41, 1.05, 39.99], [-5.05, 6.65, 39.73], [-2.41, 4.01, 39.73], [-3.62, 10.38, 38.33], [1.32, 5.42, 38.33], [-4.47, 4.58, 38.08], [-0.42, 1.04, 37.94], [-2.37, 3.8, 37.72], [-5.26, 6.68, 37.72], [-6.02, 8.61, 37.4], [-0.45, 3.03, 37.41], [-3.61, 7.47, 37.06], [-1.58, 5.44, 37.05], [0.33, 4.68, 36.74], [-4.37, 9.39, 36.74], [-1.62, 7.44, 36.53], [2.44, 3.89, 36.39], [-2.2, 9.49, 36.13], [0.44, 6.85, 36.13], [-4.57, 9.42, 34.73], [0.37, 4.47, 34.73], [-1.62, 7.43, 34.48], [2.43, 3.89, 34.34], [0.48, 6.65, 34.13], [-2.41, 9.53, 34.12], [-6.97, 7.66, 33.81], [-1.4, 2.08, 33.81], [-4.56, 6.51, 33.46], [-2.54, 4.49, 33.45], [-0.62, 3.73, 33.14], [-5.32, 8.44, 33.14], [-2.57, 6.49, 32.93], [1.48, 2.94, 32.79], [-3.15, 8.54, 32.53], [-0.51, 5.9, 32.54], [-5.52, 8.47, 31.14], [-0.58, 3.52, 31.13], [-2.58, 6.48, 30.88], [1.48, 2.93, 30.74], [-0.47, 5.69, 30.53], [-3.36, 8.58, 30.52], [-4.11, 10.51, 30.23], [1.45, 4.94, 30.25], [-5.5, 5.57, 29.88], [-3.49, 3.55, 29.9], [-1.59, 2.79, 29.59], [-6.26, 7.47, 29.55], [-3.51, 5.55, 29.34], [0.55, 2.03, 29.18], [-4.07, 7.58, 28.91], [-1.46, 4.96, 28.93], [-6.54, 7.48, 27.57], [-1.62, 2.52, 27.61], [-3.56, 5.43, 27.26], [0.5, 1.96, 27.14], [-1.4, 4.8, 26.9], [-4.31, 7.7, 26.87], [-5.08, 9.55, 26.62], [0.39, 3.93, 26.42], [-2.69, 8.23, 25.96], [-0.65, 6.45, 26.34], [1.35, 5.71, 26.02], [-3.47, 10.54, 25.92], [-4.37, 4.62, 25.71], [-0.61, 0.9, 25.76], [-5.22, 6.67, 25.43], [-2.34, 3.88, 25.33]], "relaxed_positions_A": [[1.89, 1.9, 6.89], [-0.21, 1.9, 7.09], [0.2, 5.7, 7.09], [3.8, 3.8, 8.48], [-0.0, 3.8, 8.48], [1.9, 3.78, 9.83], [-1.9, 3.82, 9.83], [1.9, 1.9, 11.19], [-1.9, 1.9, 11.17], [0.0, 1.9, 12.51], [0.0, 5.7, 12.51], [-3.8, 3.8, 13.85], [0.0, 3.8, 13.85], [1.9, 3.8, 15.2], [-1.9, 3.8, 15.2], [1.9, 1.9, 16.54], [-1.9, 1.9, 16.54], [0.0, 1.9, 17.88], [0.0, 5.7, 17.88], [-0.04, 7.6, 19.23], [-0.03, 3.79, 19.2], [1.91, 3.8, 20.45], [-1.92, 3.79, 20.53], [-1.83, 5.64, 21.92], [1.89, 5.63, 21.83], [-0.04, 1.85, 23.13], [0.07, 5.72, 23.3], [-0.7, 3.75, 24.1], [-1.9, 5.7, 6.89], [-4.01, 5.7, 7.09], [-3.59, 9.5, 7.09], [-0.0, 7.6, 8.48], [-3.8, 7.6, 8.48], [-1.9, 7.58, 9.83], [-5.7, 7.61, 9.83], [-1.9, 5.7, 11.19], [-5.7, 5.7, 11.17], [-3.8, 5.7, 12.51], [-3.8, 9.49, 12.51], [-7.6, 7.6, 13.85], [-3.8, 7.6, 13.85], [-1.9, 7.6, 15.2], [-5.7, 7.6, 15.2], [-1.9, 5.7, 16.54], [-5.7, 5.7, 16.54], [-3.8, 5.7, 17.88], [-3.8, 9.49, 17.88], [-7.54, 7.6, 19.22], [-3.81, 7.59, 19.23], [-1.93, 7.58, 20.62], [-5.68, 7.61, 20.62], [1.84, 2.02, 21.89], [-1.97, 9.49, 21.95], [-3.8, 5.44, 23.24], [-3.86, 9.66, 23.34], [-4.05, 7.55, 24.04], [-4.43, 9.55, 49.14], [0.51, 4.61, 49.14], [-1.49, 7.55, 48.84], [2.41, 3.86, 48.61], [0.36, 6.57, 48.47], [-2.47, 9.4, 48.47], [-6.95, 7.77, 48.29], [-1.27, 2.1, 48.29], [-4.51, 6.57, 47.99], [-2.47, 4.53, 47.98], [-0.62, 3.74, 47.68], [-5.31, 8.43, 47.68], [-2.58, 6.46, 47.43], [1.58, 3.03, 47.14], [-3.07, 8.64, 46.9], [-0.4, 5.98, 46.9], [-5.52, 8.47, 45.58], [-0.57, 3.53, 45.58], [-2.59, 6.46, 45.34], [1.48, 2.93, 45.13], [-0.45, 5.67, 44.92], [-3.37, 8.59, 44.92], [-4.13, 10.5, 44.56], [1.45, 4.92, 44.56], [-5.5, 5.56, 44.29], [-3.48, 3.54, 44.28], [-1.56, 2.78, 43.97], [-6.27, 7.48, 43.97], [-3.52, 5.53, 43.76], [0.54, 1.99, 43.62], [-4.1, 7.59, 43.36], [-1.46, 4.95, 43.36], [-6.47, 7.52, 41.96], [-1.52, 2.57, 41.96], [-3.52, 5.53, 41.71], [0.54, 1.98, 41.57], [-1.42, 4.74, 41.36], [-4.31, 7.63, 41.35], [-5.07, 9.55, 41.04], [0.5, 3.98, 41.04], [-2.65, 8.41, 40.69], [-0.63, 6.38, 40.68], [1.28, 5.62, 40.37], [-3.42, 10.33, 40.37], [-4.47, 4.58, 40.16], [-0.41, 1.04, 40.02], [-5.05, 6.64, 39.76], [-2.41, 4.0, 39.77], [-3.62, 10.37, 38.37], [1.33, 5.42, 38.37], [-4.47, 4.58, 38.11], [-0.41, 1.03, 37.97], [-2.37, 3.79, 37.76], [-5.26, 6.68, 37.75], [-6.02, 8.6, 37.44], [-0.45, 3.03, 37.44], [-3.6, 7.46, 37.1], [-1.58, 5.43, 37.09], [0.33, 4.67, 36.77], [-4.37, 9.38, 36.78], [-1.62, 7.43, 36.56], [2.44, 3.89, 36.42], [-2.2, 9.49, 36.16], [0.44, 6.85, 36.17], [-4.57, 9.42, 34.77], [0.37, 4.46, 34.77], [-1.62, 7.42, 34.51], [2.43, 3.88, 34.37], [0.48, 6.64, 34.16], [-2.41, 9.52, 34.16], [-6.97, 7.65, 33.84], [-1.4, 2.08, 33.84], [-4.56, 6.51, 33.5], [-2.53, 4.48, 33.49], [-0.62, 3.72, 33.18], [-5.32, 8.43, 33.18], [-2.57, 6.48, 32.97], [1.49, 2.94, 32.83], [-3.15, 8.54, 32.57], [-0.51, 5.9, 32.57], [-5.52, 8.47, 31.17], [-0.58, 3.51, 31.17], [-2.58, 6.47, 30.91], [1.48, 2.93, 30.77], [-0.47, 5.69, 30.56], [-3.36, 8.57, 30.56], [-4.11, 10.5, 30.25], [1.45, 4.93, 30.26], [-5.5, 5.55, 29.9], [-3.5, 3.55, 29.92], [-1.61, 2.8, 29.62], [-6.25, 7.44, 29.59], [-3.51, 5.54, 29.36], [0.54, 2.02, 29.22], [-4.06, 7.57, 28.95], [-1.46, 4.97, 28.96], [-6.52, 7.48, 27.62], [-1.6, 2.56, 27.63], [-3.54, 5.45, 27.29], [0.54, 1.99, 27.2], [-1.35, 4.8, 26.93], [-4.27, 7.72, 26.91], [-5.06, 9.56, 26.66], [0.45, 3.96, 26.5], [-2.63, 8.27, 26.08], [-0.62, 6.47, 26.37], [1.4, 5.72, 26.04], [-3.45, 10.55, 25.98], [-4.35, 4.64, 25.75], [-0.56, 0.93, 25.82], [-5.19, 6.69, 25.45], [-2.3, 3.9, 25.36]], "largest_force_eV_per_A": 0.062}, "notes_on_the_results": {"warnings": ["ZnS's bare levels, and so the dipole, are those of its partly filled plane, and may be far from a real surface's. So may the line-up, where the crystals hardly bond."]}, "run_times": ["structure search with the learned potential PET-MAD and D3 (168 atoms): 342 s on 16 vCPUs (AMD EPYC).", "r²SCAN+rVV10 potentials and edges of a bulk crystal in our DFT code, 2 runs (2 to 16 atoms): 4 to 6 s each on 16 vCPUs (AMD EPYC).", "HSE06 band edges of a bulk crystal in our DFT code, 2 runs (2 to 16 atoms): 9 to 13 s each on 16 vCPUs (AMD EPYC, Intel Xeon).", "r²SCAN+rVV10 relaxation of a slab in our DFT code, 5 runs (56 to 168 atoms): 59 to 903 s each on 16 vCPUs (Intel Xeon).", "r²SCAN+rVV10 single point of a slab in our DFT code, 5 runs (56 to 168 atoms): 33 to 225 s each on 16 vCPUs (Intel Xeon)."]}